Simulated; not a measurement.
{"formula": "Ba3Sr3Mo2N8", "space_group": "P2_12_12_1", "property": "band gap", "method": {"name": "HSE06, without phonons or spin–orbit coupling, but for the values that name the coupling", "program": "dft", "known_error": "In our tests on 150 semiconductors to which it gave 1 to 4 eV, HSE06 missed the measured gap by 0.3 eV on average, and was up to about 1 eV too narrow in ionic ones."}, "notes": ["Coordinates of k are in the reciprocal axes of the conventional cell."], "values": {"band_gap_eV": 3.13, "gap_type": "direct", "valence_top_at": "Γ", "conduction_bottom_at": "Γ", "least_direct_gap_eV": 3.13, "band_gap_with_spin_orbit_eV": 3.12}, "structure": {"cell": {"a": 9.938, "b": 10.598, "c": 11.959}, "sites": [["Ba", "4a", 0.0574, 0.0213, 0.3658], ["Ba", "4a", 0.0595, 0.5235, 0.6303], ["Ba", "4a", 0.1201, 0.7223, 0.8962], ["Sr", "4a", 0.1276, 0.2166, 0.111], ["Sr", "4a", 0.2178, 0.1261, 0.6464], ["Sr", "4a", 0.2178, 0.6256, 0.3552], ["Mo", "4a", 0.0496, 0.3481, 0.361], ["Mo", "4a", 0.0496, 0.8463, 0.6327], ["N", "4a", 0.0467, 0.9827, 0.0775], ["N", "4a", 0.0491, 0.4762, 0.9319], ["N", "4a", 0.068, 0.243, 0.7865], ["N", "4a", 0.0674, 0.7445, 0.2196], ["N", "4a", 0.1281, 0.2498, 0.4725], ["N", "4a", 0.1329, 0.7468, 0.525], ["N", "4a", 0.181, 0.4059, 0.262], ["N", "4a", 0.1801, 0.9081, 0.7312]], "relaxed_in": "r²SCAN", "starting_structure": "a guess, made by putting other elements into another crystal's structure, and relaxing or resizing it with learned potentials"}, "ground_state": {"method": "r²SCAN", "program": "dft", "energy_above_hull_meV_per_atom": 0, "band_gap_eV": 2.49, "magnetic_order": "none"}, "notes_on_the_results": {"notes": ["The conduction bands are as low at a point near k = (0, 0, 0.33), to within 0.01 eV.", "The gap with spin–orbit coupling is HSE06's, less the 0.01 eV that the coupling takes from the gap in r²SCAN on this structure."]}, "run_times": {"this_property": ["HSE06 single point with band energies (64 atoms, 4 k-points, bands at 5 k-points): 53 s on 32 vCPUs (AMD EPYC).", "r²SCAN+SOC single point with band energies (64 atoms, 8 k-points, with a search for the band edges over many further k-points): 15 min on 16 vCPUs (AMD EPYC).", "Together these used 4.5 vCPU-hours.", "Of these, the runs added for a study of the band edges with spin–orbit coupling (methods run: r²SCAN+SOC) used 4.1 vCPU-hours.", "A calculation may also rest on runs that weren't added for it."]}}